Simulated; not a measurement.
{"formula": "Sc10Ge4N3", "space_group": "I4/mmm", "property": "orbital make-up of the electronic states", "method": {"name": "r²SCAN, with Löwdin's projections of the states", "program": "our DFT code", "known_error": "In our tests on 61 crystals, our DFT code and VASP agreed within 0.05 eV on a centre and 1 point on a share nine times in ten, but another choice of orbitals often changes a share by 10 to 60% of itself, and typically moves a centre by 0.1 eV, or by 0.3 for an early metal's d and 0.7 for a metal's p."}, "notes": ["Our DFT code projects the states on free atoms' orbitals, made orthogonal by Löwdin's method, and our own script averages over energy, so counts and shares are approximate.", "A shell's centre is the mean energy of the middle 80% of its filled states, over all its element's atoms, and its marks are the means around their 10% and 90% points. Its count includes its share of the bonds, so a formally empty shell has one too.", "What a shell has below the lowest energy that is counted, as in the 2s bands of N, O and F, is left out, so its count can be short.", "Energies are from the Fermi level, and states are counted down to −12 eV, or −17 for Ge 4s. A shell may have gaps between its marks, so its centre is a mean and needn't be a level. Weight in a distant band can pull a mark far out, and the centre too.", "Densities of states are of both spins, and are converged to about 5%, except beside narrow peaks and in dips. Those at the Fermi level are averaged over about 0.1 eV, so beside a steep edge they take in its tail.", "The rest of the states lies in shells that aren't named, such as most elements' outer s, or in no orbital, as between the atoms. Most metals' empty p shells aren't projected on, so their neighbours' counts and shares take in part of that weight.", "The d shell of Sc is wide enough to take in part of the neighbours' states, so its weight in the filled states and at the Fermi level can be too high."], "structure": {"cell": {"a": 4.313, "c": 31.459}, "sites": [["Sc", "4c", 0, 0.5, 0], ["Sc", "4e", 0, 0, 0.0693], ["Sc", "4e", 0, 0, 0.2113], ["Sc", "8g", 0, 0.5, 0.1385], ["Ge", "4e", 0, 0, 0.2998], ["Ge", "4e", 0, 0, 0.4313], ["N", "2a", 0, 0, 0], ["N", "4e", 0, 0, 0.1392]], "relaxed_in": "r²SCAN", "starting_structure": "a guess, made by putting other elements into a known structure and scaling its cell"}, "values": {"filled_shells": {"Sc 3d": {"electrons_per_atom": 1.8, "centre_eV": -2.7, "lower_mark_eV": -6.3, "upper_mark_eV": -0.2}, "Ge 4s": {"electrons_per_atom": 1.4, "centre_eV": -9.09, "lower_mark_eV": -9.7, "upper_mark_eV": -7.6}, "Ge 4p": {"electrons_per_atom": 3.5, "centre_eV": -2.81, "lower_mark_eV": -4.4, "upper_mark_eV": -1.8}, "N 2p": {"electrons_per_atom": 4.2, "centre_eV": -4.9, "lower_mark_eV": -5.9, "upper_mark_eV": -3.7}}, "states_at_the_fermi_level_per_eV_per_atom": 0.61, "mean_states_per_eV_per_atom_in_ranges_from_the_fermi_level": {"−1.5 to 0 eV": 0.22, "−0.3 to 0 eV": 0.48, "0 to 0.3 eV": 0.68, "0 to 1.5 eV": 0.97}, "shares_at_the_fermi_level_percent": {"Sc 3d": 89, "Ge 4p": 5, "N 2p": 1, "the rest": 5}, "states_at_the_fermi_level_per_eV_per_atom_of_its_element": {"Sc 3d": 0.91, "Ge 4s": 0.009, "Ge 4p": 0.12, "N 2p": 0.048}}, "ground_state": {"method": "r²SCAN", "program": "our DFT code", "energy_above_hull_meV_per_atom": 90, "magnetic_order": "none"}, "notes_on_the_results": {"notes": ["Within 1.5 eV of the Fermi level the density of states, per eV and atom and averaged over about 0.1 eV, is highest (1.61) at +0.95 eV. It stays above half of that from +0.43 to +1.38 eV. Within 1.5 eV of the Fermi level it is lowest (0.032) at −0.95 eV."]}, "run_times": {"this_property": ["Our DFT code, r²SCAN single point with density of states (17 atoms, 8×8×8 k-mesh, 15×15×15 k-mesh for the density of states): 66 s on 16 vCPUs (AMD EPYC)."]}}